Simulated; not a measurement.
{"series": "Reactions of GeCl2 in the gas: abstraction at Ge–Cl", "what_changes": "the other molecule", "about": "These values are gathered from the members' own records, and the series may have further members that aren't given here. A pair of members is compared in the methods that have both. The methods disagree on it if two put it in opposite orders, each by more than any stated margin, and it's otherwise too close to tell if one is within that margin. Signs are counted likewise. A percentage is null where the mean size is within the margin. Agreement between methods doesn't show that they're right.", "quantities": [{"quantity": "the reaction's enthalpy at 298 K, in kJ/mol", "methods_and_checks": ["Single points in def2-TZVPD in PySCF, on ωB97X-D3(BJ) structures (or in a few cases ωB97X-V's) that the learned potential OrbMol-v2 proposed, with harmonic thermal terms. Each is one reaction of free molecules in the gas, which was listed by rule, and the pair may react faster in another way. Against measurements on small molecules, ωB97M-V missed three of our five marks. Its reaction enthalpies are off by 7 kJ/mol on average (8%) in 27 cases with no transition metal, which passed, and by 20 (24%) in 14 with one, which missed. Its 16 rates of abstraction are off threefold on average, which passed. Its 12 other rates are off twentyfold, and their changes between like cases by 106%, which missed. The worst are its only two of transition metals: Ti(NMe2)4 with NH3 is ten million times too slow, for no known reason, and Fe(CO)4 with H2, which changes spin, 20,000 times too fast. Its 20 activation energies are off by 7 kJ/mol (42%), which missed. In that order CCSD(T), which lacks that Ti case, is off by 6%, 16%, elevenfold, eightfold and 21%. Four more cases have no calculated rate. Nearly all the rates are of silanes and germanes, and none is of Mo, W, Ru, Rh or Ir, nor of an exchange between centres, a silylation, an addition to an oxo or a transfer of O."], "members": [{"member": "GeCl2 + CH3 → GeCl + CH3Cl", "ωB97M-V": 50.7, "PW6B95-D3(BJ)": 55.2, "PBE0-D3(BJ)": 54.9, "r²SCAN-D4": 73.8}, {"member": "GeCl2 + GeH3 → GeCl + GeH3Cl", "ωB97M-V": -2.4, "PW6B95-D3(BJ)": 0.9, "PBE0-D3(BJ)": 0.6, "r²SCAN-D4": 7.8}, {"member": "GeCl2 + H → GeCl + HCl", "note": "Its own record has doubts.", "ωB97M-V": -25.6, "PW6B95-D3(BJ)": -18.8, "PBE0-D3(BJ)": -17.2, "r²SCAN-D4": -17.3}, {"member": "GeCl2 + SiCl3 → GeCl + SiCl4", "note": "Its own record has doubts.", "ωB97M-V": -58.5, "PW6B95-D3(BJ)": -40.2, "PBE0-D3(BJ)": -40.7, "r²SCAN-D4": -34.4}, {"member": "GeCl2 + SiH3 → GeCl + SiH3Cl", "note": "Its own record has doubts.", "ωB97M-V": -56.0, "PW6B95-D3(BJ)": -44.7, "PBE0-D3(BJ)": -41.3, "r²SCAN-D4": -34.6}], "agreement": {"margin": 4.0, "all methods": {"on_each_member's_sign": {"agree": 4, "disagree": 0, "too_close_to_tell": 1}, "on_each_pair's_order": {"agree": 9, "disagree": 0, "too_close_to_tell": 1}}, "PW6B95-D3(BJ) against ωB97M-V": {"on_each_member's_sign": {"agree": 4, "disagree": 0, "too_close_to_tell": 1}, "on_each_pair's_order": {"agree": 9, "disagree": 0, "too_close_to_tell": 1}, "mean_difference": 8.84, "mean_absolute_difference_as_percent_of_the_mean_size": 22.9, "mean_absolute_difference_in_changes_between_members_as_percent_of_their_mean_size": 13.5}, "PBE0-D3(BJ) against ωB97M-V": {"on_each_member's_sign": {"agree": 4, "disagree": 0, "too_close_to_tell": 1}, "on_each_pair's_order": {"agree": 9, "disagree": 0, "too_close_to_tell": 1}, "mean_difference": 9.62, "mean_absolute_difference_as_percent_of_the_mean_size": 24.9, "mean_absolute_difference_in_changes_between_members_as_percent_of_their_mean_size": 14.7}, "r²SCAN-D4 against ωB97M-V": {"on_each_member's_sign": {"agree": 4, "disagree": 0, "too_close_to_tell": 1}, "on_each_pair's_order": {"agree": 9, "disagree": 0, "too_close_to_tell": 1}, "mean_difference": 17.4, "mean_absolute_difference_as_percent_of_the_mean_size": 45.1, "mean_absolute_difference_in_changes_between_members_as_percent_of_their_mean_size": 16.4}}}, {"quantity": "the enthalpy of the fastest path's highest saddle over the free reactants at 298 K, in kJ/mol", "methods_and_checks": ["Single points in def2-TZVPD in PySCF, on ωB97X-D3(BJ) structures (or in a few cases ωB97X-V's) that the learned potential OrbMol-v2 proposed, with harmonic thermal terms. Each is one reaction of free molecules in the gas, which was listed by rule, and the pair may react faster in another way. Against measurements on small molecules, ωB97M-V missed three of our five marks. Its reaction enthalpies are off by 7 kJ/mol on average (8%) in 27 cases with no transition metal, which passed, and by 20 (24%) in 14 with one, which missed. Its 16 rates of abstraction are off threefold on average, which passed. Its 12 other rates are off twentyfold, and their changes between like cases by 106%, which missed. The worst are its only two of transition metals: Ti(NMe2)4 with NH3 is ten million times too slow, for no known reason, and Fe(CO)4 with H2, which changes spin, 20,000 times too fast. Its 20 activation energies are off by 7 kJ/mol (42%), which missed. In that order CCSD(T), which lacks that Ti case, is off by 6%, 16%, elevenfold, eightfold and 21%. Four more cases have no calculated rate. Nearly all the rates are of silanes and germanes, and none is of Mo, W, Ru, Rh or Ir, nor of an exchange between centres, a silylation, an addition to an oxo or a transfer of O."], "members": [{"member": "GeCl2 + H → GeCl + HCl", "note": "Its own record has doubts.", "ωB97M-V": -9.3, "PW6B95-D3(BJ)": -17.9, "PBE0-D3(BJ)": -22.7, "r²SCAN-D4": -34.0}, {"member": "GeCl2 + SiCl3 → GeCl + SiCl4", "note": "Its own record has doubts.", "ωB97M-V": -30.0, "PW6B95-D3(BJ)": -34.7, "PBE0-D3(BJ)": -39.4, "r²SCAN-D4": -34.8}, {"member": "GeCl2 + SiH3 → GeCl + SiH3Cl", "note": "Its own record has doubts.", "ωB97M-V": -39.1, "PW6B95-D3(BJ)": -46.6, "PBE0-D3(BJ)": -49.2, "r²SCAN-D4": -46.0}], "agreement": {"margin": 4.0, "all methods": {"on_each_member's_sign": {"agree": 3, "disagree": 0}, "on_each_pair's_order": {"agree": 2, "disagree": 0, "too_close_to_tell": 1}}, "PW6B95-D3(BJ) against ωB97M-V": {"on_each_member's_sign": {"agree": 3, "disagree": 0}, "on_each_pair's_order": {"agree": 3, "disagree": 0}, "mean_difference": -6.93, "mean_absolute_difference_as_percent_of_the_mean_size": 26.5, "mean_absolute_difference_in_changes_between_members_as_percent_of_their_mean_size": 13.1}, "PBE0-D3(BJ) against ωB97M-V": {"on_each_member's_sign": {"agree": 3, "disagree": 0}, "on_each_pair's_order": {"agree": 3, "disagree": 0}, "mean_difference": -11.0, "mean_absolute_difference_as_percent_of_the_mean_size": 42.0, "mean_absolute_difference_in_changes_between_members_as_percent_of_their_mean_size": 13.4}, "r²SCAN-D4 against ωB97M-V": {"on_each_member's_sign": {"agree": 3, "disagree": 0}, "on_each_pair's_order": {"agree": 2, "disagree": 0, "too_close_to_tell": 1}, "mean_difference": -12.1, "mean_absolute_difference_as_percent_of_the_mean_size": 46.4, "mean_absolute_difference_in_changes_between_members_as_percent_of_their_mean_size": 66.8}}}]}